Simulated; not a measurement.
{"material": "HfSi2", "structure_type": "C49", "space_group": "Cmcm (63)", "method": "Plane-wave PAW DFT, on a perfect, fully ordered crystal. r²SCAN, PBEsol and RPBE each relaxed it at 0 K within its space group, and searched its primitive cell for a lower electronic or magnetic state. Each keeps its own lattice. The main method is r²SCAN, whose lattice and moments any further method takes, with no such search. Spin–orbit coupling is left out unless it's named. The values are thermal means at 295 K over the interpolated bands' Fermi surface, of both spins. ρλ is the resistivity times the mean free path if every state has the same path, and at equal specularity and reflection a lower one usually means that walls and grain boundaries cost less. Its mean is that of the mean conductivity. The ballistic conductance is per area of the named plane. Sheets are counted in the double-zone scheme where the space group sticks bands together. These values have no lab check of their own.", "conventional_cell_by_method": {"r²SCAN": {"a_A": 3.6561, "b_A": 14.5896, "c_A": 3.6414}, "PBEsol": {"a_A": 3.65, "b_A": 14.3532, "c_A": 3.6353}, "RPBE": {"a_A": 3.7049, "b_A": 14.7201, "c_A": 3.6765}}, "primitive_cell_in_r²SCAN": {"vectors_A": [[1.828, -7.2948, 0.0], [1.828, 7.2948, 0.0], [0.0, 0.0, 3.6414]], "fractional_sites": [["Hf", 0.8942, 0.1058, 0.75], ["Hf", 0.1058, 0.8942, 0.25], ["Si", 0.2502, 0.7498, 0.75], ["Si", 0.7498, 0.2502, 0.25], ["Si", 0.4468, 0.5532, 0.25], ["Si", 0.5532, 0.4468, 0.75]]}, "by_method": {"r²SCAN": {"rho_lambda_1e-16_ohm_m2": {"along a": 20.2, "along b": 40.4, "along c": 16.5, "mean": 22.3}, "ballistic_conductance_1e15_S_m2": {"(001)": 0.409, "(100)": 0.356, "(010)": 0.221, "(110)": 0.351, "(101)": 0.379, "(011)": 0.402, "(111)": 0.376, "mean over all planes": 0.337}, "area_of_both_spins_per_A2": 13.7, "mean_speed_1e5_m_s": 7.16, "states_per_eV_and_atom": 0.211}, "PBEsol": {"rho_lambda_1e-16_ohm_m2": {"along a": 20.8, "along b": 39.9, "along c": 16.9, "mean": 22.7}, "ballistic_conductance_1e15_S_m2": {"(001)": 0.401, "(100)": 0.347, "(010)": 0.225, "(110)": 0.342, "(101)": 0.372, "(011)": 0.393, "(111)": 0.368, "mean over all planes": 0.331}, "area_of_both_spins_per_A2": 13.5, "mean_speed_1e5_m_s": 6.82, "states_per_eV_and_atom": 0.214}, "RPBE": {"rho_lambda_1e-16_ohm_m2": {"along a": 19.1, "along b": 39.4, "along c": 16.1, "mean": 21.4}, "ballistic_conductance_1e15_S_m2": {"(001)": 0.423, "(100)": 0.375, "(010)": 0.227, "(110)": 0.369, "(101)": 0.393, "(011)": 0.415, "(111)": 0.389, "mean over all planes": 0.35}, "area_of_both_spins_per_A2": 14.3, "mean_speed_1e5_m_s": 6.61, "states_per_eV_and_atom": 0.243}, "r²SCAN with spin–orbit coupling": {"rho_lambda_1e-16_ohm_m2": {"along a": 20.4, "along b": 41.4, "along c": 16.6, "mean": 22.5}, "ballistic_conductance_1e15_S_m2": {"(001)": 0.406, "(100)": 0.353, "(010)": 0.216, "(110)": 0.348, "(101)": 0.376, "(011)": 0.399, "(111)": 0.372, "mean over all planes": 0.334}, "area_of_both_spins_per_A2": 13.6, "mean_speed_1e5_m_s": 6.91, "states_per_eV_and_atom": 0.218}, "LAK": {"rho_lambda_1e-16_ohm_m2": {"along a": 19.6, "along b": 40.3, "along c": 15.9, "mean": 21.6}, "ballistic_conductance_1e15_S_m2": {"(001)": 0.424, "(100)": 0.367, "(010)": 0.224, "(110)": 0.362, "(101)": 0.391, "(011)": 0.416, "(111)": 0.387, "mean over all planes": 0.347}, "area_of_both_spins_per_A2": 14.1, "mean_speed_1e5_m_s": 7.31, "states_per_eV_and_atom": 0.213}, "TASK": {"rho_lambda_1e-16_ohm_m2": {"along a": 21.2, "along b": 43.8, "along c": 16.8, "mean": 23.1}, "ballistic_conductance_1e15_S_m2": {"(001)": 0.398, "(100)": 0.339, "(010)": 0.208, "(110)": 0.334, "(101)": 0.368, "(011)": 0.391, "(111)": 0.364, "mean over all planes": 0.324}, "area_of_both_spins_per_A2": 13.2, "mean_speed_1e5_m_s": 7.74, "states_per_eV_and_atom": 0.186}, "HSE06": {"rho_lambda_1e-16_ohm_m2": {"along a": 20.0, "along b": 41.6, "along c": 16.5, "mean": 22.3}, "ballistic_conductance_1e15_S_m2": {"(001)": 0.409, "(100)": 0.358, "(010)": 0.217, "(110)": 0.353, "(101)": 0.379, "(011)": 0.402, "(111)": 0.376, "mean over all planes": 0.336}, "area_of_both_spins_per_A2": 13.7, "mean_speed_1e5_m_s": 7.95, "states_per_eV_and_atom": 0.191}}, "mean_rho_lambda": {"range_across_methods_as_percent_of_their_mean": 7.6, "over_copper's_in_the_same_functional": {"r²SCAN": 3.39, "PBEsol": 3.48, "RPBE": 3.1, "r²SCAN with spin–orbit coupling": 3.41, "LAK": 3.28, "TASK": 3.52, "HSE06": 3.39}}, "sheets_in_r²SCAN_at_0_K_with_at_least_1_percent_of_the_area": [{"copies": 1, "form": "open", "percent_of_the_area": 53.0, "mean_speed_1e5_m_s": 7.03}, {"copies": 1, "form": "open", "percent_of_the_area": 27.0, "mean_speed_1e5_m_s": 8.22}, {"copies": 2, "form": "closed, around electrons", "percent_of_the_area": 13.0, "mean_speed_1e5_m_s": 7.2}, {"copies": 1, "form": "closed, around electrons", "percent_of_the_area": 1.4, "mean_speed_1e5_m_s": 2.01}, {"copies": 4, "form": "closed, around electrons", "percent_of_the_area": 5.1, "mean_speed_1e5_m_s": 3.42}], "percent_of_the_projected_states_within_0.1_eV_of_the_Fermi_level_in_r²SCAN": {"Hf s": 1, "Hf p": 1, "Hf d": 54, "Si s": 6, "Si p": 33, "Si d": 4}, "run_times": ["r²SCAN relaxation of the crystal, with a search for lower electronic states, in the DFT code (6 atoms): 169 s on 16 vCPUs (AMD EPYC).", "PBEsol relaxation of the crystal, with a search for lower electronic states, in the DFT code (6 atoms): 101 s on 32 vCPUs (AMD EPYC).", "RPBE relaxation of the crystal, with a search for lower electronic states, in the DFT code (6 atoms): 105 s on 32 vCPUs (AMD EPYC).", "r²SCAN Fermi surface, in the DFT code (6 atoms): 48 s on 16 vCPUs (AMD EPYC).", "PBEsol Fermi surface, in the DFT code (6 atoms): 25 s on 16 vCPUs (AMD EPYC).", "RPBE Fermi surface, in the DFT code (6 atoms): 23 s on 16 vCPUs (AMD EPYC).", "r²SCAN with spin–orbit coupling Fermi surface, in the DFT code (6 atoms): 109 s on 16 vCPUs (AMD EPYC).", "LAK Fermi surface, in the DFT code (6 atoms): 39 s on 16 vCPUs (AMD EPYC).", "TASK Fermi surface, in the DFT code (6 atoms): 33 s on 16 vCPUs (AMD EPYC).", "HSE06 Fermi surface, in the DFT code (6 atoms): 64 s on 16 vCPUs (AMD EPYC)."]}